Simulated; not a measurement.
{"film": "amorphous In–Zn oxide (In:Zn = 2:1)", "defect": "one added Cl", "series": "Added Cl atoms in amorphous In–Zn oxide (In:Zn = 2:1), from site to site", "method": "Plane-wave PAW DFT in our DFT code, at the one k-point (¼, ¼, ¼) and at the film's own fixed lattice. r²SCAN found the structures, with the middle of a smooth cutoff at 330 eV in the searches and then at 540 eV. HSE06, DD-PBE0 and HISS are single points at those structures, at 510 eV. DD-PBE0 has 1/ε∞ = 0.246 of exact exchange, by the film's calculated ε∞, and HISS is a double range-separated hybrid. An even number of electrons was relaxed without spin, and then tested for a lower magnetic state in r²SCAN, but not in the hybrids. \"HSE06, relaxed\" is no single point, but has each structure converged again in HSE06. At each charge DFT relaxed starting structures about the site. Where a first round of those gave a form of the wanted sort, with an even number of electrons, a learned potential proposed more. The lowest form of that sort was taken, which needn't be the lowest in the cell. Where hops were searched, it then settled, step by step, into any lower minimum that it reaches with its charge kept, either over less than 0.2 eV or, if that minimum is no hop away, by a way no higher than its lowest hop. The film wasn't annealed about it. Only the ion Cl⁻ was searched, between the film's atoms or in the place of an O that it pushes out. The first starts lay within about 3.5 Å of the chosen O, and were followed wherever they relaxed to. A hop moves the defect by over 1.5 Å, or changes which anions are bonded to each other. It keeps its charge all the way, and in r²SCAN has a barrier back of at least 0.15 eV. Ways on which the charge leaves for a band weren't aimed at, and don't count. A move of under 2.5 Å counts only if the ion both loses a metal and gains one. Changing places with an O was hardly searched. A hop may only cross the void that it's in, and leaving that can take several times as much, so the lowest doesn't show how mobile it is. A hop's barrier is r²SCAN's highest saddle over the start, with no zero-point energy or correction for images. Where it has several, those within 0.1 eV of that one were tested too, and some lower ones, as where its prefactor is large. Its rate adds the waiting time over any of them that lengthens the wait by a quarter or more in some method. An untested one may still be the slowest. A rate is along that one way, and counts no time in any minimum but the start. A hop's end may fall further. A single hop may be undone, so these aren't the activation energies of diffusion. Climbing-image nudged elastic bands (NEBs) ran towards the likeliest neighbouring minima. A saddle was sought at each hump, and any that converged was relaxed down both sides, until saddles, or NEBs with no hump, joined the two ends, or a few rounds had run. The lowest hops found are given, with each sort of end in turn. Rates are from harmonic transition-state theory with quantum modes and no thermal expansion, times Skodje and Truhlar's tunnelling factor for a parabolic barrier. A prefactor is one saddle's rate divided by exp(−barrier/kT), so it includes the zero-point energy, which the barrier leaves out. Every method's rate has r²SCAN's prefactor, in which any other mode within 15 cm⁻¹ of zero counts as 15. The modes are the whole cell's, at the lower cutoff. Structures and charges are r²SCAN's. A way that was still unjoined after a few rounds of NEBs was dropped, unless those put it under every joined hop, in which case more were run. In, Ga and Zn count as bonded to O, F or N within 2.65, 2.35 and 2.5 Å, and to Cl within 0.35 more. Two anions are bonded within 2.1 Å, or 2.3 with Cl. A metal's count of O leaves out an added O₂. Its bond to O is broken or made if it passes that length by 0.15 Å on both sides.", "film's_making": "The film is modelled by 8 cubic, periodic and stoichiometric cells of 168 atoms, with no surface and no hydrogen of their own. A learned potential cooled each from a melt, at 30 K/ps from 1,900 to 700 K, at no pressure. Most compositions were cooled more slowly, but those like this one then tend to crystallise. r²SCAN relaxed the cells to zero pressure, though a cube keeps a shear stress of about 1 GPa, and aged them: it put a vacancy (neutral, and +2) or a proton at each O, or a hydride beside each metal atom, relaxed, undid that and relaxed again, and kept any form that was over 0.04 eV lower with no O–O or metal–metal bond. A wider search can still find lower ones. A sputtered or ALD film isn't made so, and its structure may differ.", "known_errors": "At 14 sites of seven such defects in two compositions, r²SCAN's search was repeated with about twice the starts and paths. Two, of F and Cl in an O's place, found lower starts and hadn't ended. Of the others' 14 lowest barriers, eight stayed within 0.05 eV, and six fell, by 3 to 23%, so a lower hop is often missed. Converged again in cells four times as large, in r²SCAN at the lower cutoff, 13 barriers moved by 0.06 eV (root mean square; 4% of their mean), and one of them by about 20%. Another, which moves 26 atoms, didn't converge there. At the same structures, 94 r²SCAN barriers, none of them O₂'s, differed in VASP by 0.05 eV (root mean square; 4% of their mean), and the oxide ion's by 9%. Against the RPA at the same structures, 131 barriers of F, Cl, N₂ and the oxide ion differed by 8% in r²SCAN, 4% in HSE06, 5% in DD-PBE0 and 14% in HISS (root mean squares, over their mean of 1.3 eV). These defects' prefactors weren't tested, and nor was the harmonic approximation.", "lab_check": "We know of no measured barrier or rate that is surely this defect's, so these values are unchecked.", "cell": {"atoms": "In48 Zn24 O96", "side_Å": 12.98, "film's_density_g/cm³": 6.48}, "site": "cell 5, site 156, an O that was chosen at random, apart from its cell's others", "charges": [{"charge": "−1", "start": {"it_is": "a chloride ion", "its_anions": [{"atom": "Cl", "its_metals_(and_how_many_O_each_has)": "Zn at 2.23 Å (3 O), In at 2.79 Å (5 O)", "Bader_charge_e": -0.68}]}, "search": "21 relaxations at neighbouring places, 33 NEBs and 10 saddles, some of which may be the same", "hops": [{"hop": "Cl moves to another place", "its_move_Å": 1.77, "its_metals": {"kept": "Zn", "lost": "In", "gained": "Zn2"}, "saddles_on_the_way": 2, "at_the_highest": "a rearrangement on the way", "film's_change": {"furthest_move": "O by 1.86 Å", "move_over_0.5_Å": "4 O, 1 Cl and 1 Zn", "bonds_broken": "1 In–O and 3 Zn–O", "bonds_made": "1 In–O and 3 Zn–O"}, "saddle": {"its_unstable_mode_moves_most": "O", "its_anions": [{"atom": "Cl", "its_metals_(and_how_many_O_each_has)": "Zn at 2.21 Å (3 O), In at 2.76 Å (5 O)", "Bader_charge_e": -0.65}], "moving_O's_metals": "In at 2.07 Å (5 O), In at 2.18 Å (6 O), Zn at 2.46 Å (5 O), In at 2.60 Å (5 O)", "atoms_within_3.5_Å_of_the_moving_O_xyz": "O 0.00 0.00 0.00; In -2.05 0.16 0.24; In 1.43 -1.55 -0.57; Zn -0.48 0.29 -2.40; In 0.62 -0.86 2.38; O 0.40 -2.42 1.05; Cl 1.94 1.71 1.21; O -2.01 1.27 -1.62; O 0.18 -1.58 -2.47; O -2.15 2.11 1.13; O -2.74 -1.62 -0.64; Zn 0.74 3.30 0.24; Zn -1.52 -2.39 -1.99; O 2.87 -0.65 -1.83", "imaginary_wavenumber_cm⁻¹": 172}, "end": {"it_is": "a chloride ion", "its_anions": [{"atom": "Cl", "its_metals_(and_how_many_O_each_has)": "Zn at 2.22 Å (3 O), Zn at 2.49 Å (4 O), Zn at 2.55 Å (4 O)", "Bader_charge_e": -0.65}]}, "end_over_the_start_eV": {"r²SCAN": 0.47, "HSE06": 0.4, "DD-PBE0": 0.4, "HISS": 0.38, "HSE06, relaxed": 0.4}, "barrier_eV": {"r²SCAN": 0.84, "HSE06": 0.82, "DD-PBE0": 0.81, "HISS": 0.84, "HSE06, relaxed": 0.82}, "barrier's_range_across_methods": {"eV": 0.03, "percent_of_their_mean": 3}, "repeats": [{"method": "Exact exchange with RPA correlation in our DFT code, on r²SCAN's orbitals, with a screening cutoff of 200 eV and at the same k-point and structures. The program warns of so coarse a mesh, but in one InGaZnO₄ cell a 2×2×2 one moved a level and two barriers of vacancies or H by under 0.01 eV (about 1% of a barrier).", "barrier_eV": 0.83}], "zero-point_change_eV": -0.03, "other_saddles_that_slow_it": [{"over_r²SCAN's_highest_eV": {"r²SCAN": -0.04, "HSE06": -0.11, "DD-PBE0": -0.1, "HISS": -0.23}, "imaginary_wavenumber_cm⁻¹": 54, "zero-point_change_eV": 0.02, "prefactor_THz": {"100 °C": 3.9, "250 °C": 4.7, "400 °C": 5.0}}], "rates": {"100 °C": {"prefactor_THz": 110.0, "log10_of_the_rate_per_second": {"r²SCAN": 1.8, "HSE06": 2.7, "DD-PBE0": 2.7, "HISS": 2.7, "HSE06, relaxed": 2.6}, "range_in_decades": 0.9}, "250 °C": {"prefactor_THz": 110.0, "log10_of_the_rate_per_second": {"r²SCAN": 5.0, "HSE06": 5.7, "DD-PBE0": 5.7, "HISS": 5.9, "HSE06, relaxed": 5.6}, "range_in_decades": 0.9}, "400 °C": {"prefactor_THz": 110.0, "log10_of_the_rate_per_second": {"r²SCAN": 6.7, "HSE06": 7.3, "DD-PBE0": 7.3, "HISS": 7.6, "HSE06, relaxed": 7.2}, "range_in_decades": 0.9}}, "notes": ["Its rates count the other saddle given too, while the barrier and the prefactor beside them are those of r²SCAN's highest alone. A height over it is from single points at both saddles, as the search left them, with spin tested only at a narrow gap. Relaxed HSE06 takes HSE06's."]}, {"hop": "Cl moves to another place", "its_move_Å": 3.35, "its_metals": {"kept": "Zn", "lost": "In", "gained": "InZn"}, "saddles_on_the_way": 3, "film's_change": {"furthest_move": "Cl by 3.35 Å", "move_over_0.5_Å": "1 Cl, 11 O, 2 Zn and 3 In", "bonds_broken": "5 In–O and 4 Zn–O", "bonds_made": "7 In–O and 6 Zn–O"}, "saddle": {"its_unstable_mode_moves_most": "Cl", "its_anions": [{"atom": "Cl", "its_metals_(and_how_many_O_each_has)": "Zn at 2.20 Å (3 O), Zn at 2.63 Å (4 O), Zn at 2.72 Å (4 O)", "Bader_charge_e": -0.68}], "atoms_within_3.5_Å_of_the_moving_Cl_xyz": "Cl 0.00 0.00 0.00; Zn 0.59 1.49 1.51; Zn -0.46 -2.06 -1.56; O -0.58 -2.65 0.19; Zn 2.09 1.45 -0.96; O 0.71 1.63 -2.45; O -0.30 2.98 0.56; In -3.04 0.60 0.88; O -2.13 -0.48 2.38; O 2.30 2.18 0.91; O 0.90 -1.56 -2.86; O 3.31 -0.06 -0.79; Zn -0.17 3.13 -1.36", "imaginary_wavenumber_cm⁻¹": 65}, "end": {"it_is": "a chloride ion", "its_anions": [{"atom": "Cl", "its_metals_(and_how_many_O_each_has)": "Zn at 2.33 Å (3 O), In at 2.56 Å (5 O), Zn at 2.60 Å (4 O)", "Bader_charge_e": -0.64}]}, "end_over_the_start_eV": {"r²SCAN": 0.96, "HSE06": 1.14, "DD-PBE0": 1.14, "HISS": 1.4, "HSE06, relaxed": 1.17}, "barrier_eV": {"r²SCAN": 1.36, "HSE06": 1.53, "DD-PBE0": 1.53, "HISS": 1.76, "HSE06, relaxed": 1.56}, "barrier's_range_across_methods": {"eV": 0.4, "percent_of_their_mean": 26}, "zero-point_change_eV": -0.06, "rates": {"100 °C": {"prefactor_THz": 18.0, "log10_of_the_rate_per_second": {"r²SCAN": -5.1, "HSE06": -7.5, "DD-PBE0": -7.5, "HISS": -10.5, "HSE06, relaxed": -7.8}, "range_in_decades": 5.4}, "250 °C": {"prefactor_THz": 14.0, "log10_of_the_rate_per_second": {"r²SCAN": 0.1, "HSE06": -1.6, "DD-PBE0": -1.6, "HISS": -3.8, "HSE06, relaxed": -1.8}, "range_in_decades": 3.8}, "400 °C": {"prefactor_THz": 13.0, "log10_of_the_rate_per_second": {"r²SCAN": 3.0, "HSE06": 1.6, "DD-PBE0": 1.6, "HISS": 0.0, "HSE06, relaxed": 1.5}, "range_in_decades": 3.0}}, "notes": ["Much of the cell rearranges on the way, so its barrier and prefactor may depend strongly on the cell's size."]}], "barriers_of_the_other_hops_that_were_found,_in_r²SCAN_at_the_lower_cutoff_eV": [2.39]}], "note_on_the_runs": "A run of rough relaxations has up to four, with the time of all and the steps of the longest.", "run_times": ["rough r²SCAN relaxations of a search, in our DFT code, 6 runs (169 atoms): 225 to 923 s each on 4 vCPUs (AMD EPYC, AMD EPYC 9755).", "rough r²SCAN bands, with their saddles and descents, in our DFT code, 33 runs (169 atoms): 196 to 4,321 s each on 4 vCPUs (AMD EPYC, AMD EPYC 9755, Intel Xeon).", "r²SCAN saddle search and single point, in our DFT code, 2 runs (169 atoms): 321 to 344 s each on 8 vCPUs (AMD EPYC, Intel Xeon).", "single points in HSE06, DD-PBE0, HISS, with the search for lower states, in our DFT code, 4 runs (169 atoms): 41 to 64 s each on one H100.", "HSE06 saddle search and single point, in our DFT code, 2 runs (169 atoms): 31 to 39 s each on one H100.", "r²SCAN relaxation and single point, in our DFT code, 2 runs (169 atoms): 226 to 277 s each on 8 vCPUs (AMD EPYC 9755, Intel Xeon).", "HSE06 relaxation and single point, in our DFT code, 2 runs (169 atoms): 24 to 35 s each on one H100.", "the whole cell's rough r²SCAN force constants, by finite differences, in our DFT code, 4 runs (169 atoms): 186 to 229 s each on one H100.", "single point with r²SCAN, then the RPA, in our DFT code, 2 runs (169 atoms): 101 to 103 s each on one H100.", "single points in r²SCAN, HSE06, DD-PBE0, HISS, with the search for lower states, in our DFT code, 2 runs (169 atoms): 40 to 44 s each on one H100."]}